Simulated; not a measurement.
{"material": "R3m GeTe(11-20) on Fm-3m MgS(100)", "family": "junctions of semiconductors and insulators", "design": {"substrate": "MgS", "film": "GeTe", "fit": 1}, "method": "One abrupt interface between two stoichiometric slabs in vacuum, at 0 K, with the film strained to the substrate. Indices are on the axes of each space group's standard setting. Each crystal was relaxed beforehand in r²SCAN+rVV10 in VASP. The learned potential PET-MAD ranked its faces and endings, and with D3 chose the arrangement, and but for magnetic metals and some other magnets set the film's thinning and inner displacements and each slab's far face, which DFT holds as they are. r²SCAN+rVV10 in our DFT code (PAW, 480 eV, dipole correction) relaxed up to 6 Å on each side of the interface, and the same atoms of each slab alone, for up to three pairs of endings. The values are those of the pair with the highest work of separation less the cost of its two cuts, which is the potential's less what the bare slabs gain in DFT. Band edges are those of the unstrained bulk crystals in HSE06, plus any spin–orbit shift, lined up by the atoms' potentials in each slab's middle, and followed to the interface along any field there. The spin–orbit shifts of GeTe are HSE06's own, on that build. They're how far the whole zone's edges move, against the mean potential, when the coupling is turned on.", "check_against_measurements": {"summary": "The valence offsets were compared with published measurements on 103 pairs, whatever face was measured, and the conduction offsets on 40, many of them derived from measured gaps. They were 0.91 and 0.93 eV off (root mean square). Half of the valence offsets were within 0.38 eV, but 19 missed by over 1 eV, and the worst by 3.9 eV. Sorted afterwards, those with a face that is said to be made neutral by a partly filled plane, or with a warning of a field, did no better than predicting no change, and those with a gap of over 6 eV were about 1.2 eV off. The work and the dipole are unchecked. About a fifth of the library was added after this comparison: most of its magnets, ordered alloys and semimetals, every crystal of over 24 atoms, and those with Pr, Nd or a noble gas.", "properties": {"valence offset": {"bar": "missed, with a mean error in a change of 0.92 eV, against a bar of 0.35 and 1.76 for predicting no change", "least_change_taken_as_resolved": "0.95 eV"}, "conduction offset": {"bar": "missed, with a mean error in a change of 0.70 eV, against a bar of 0.35 and 1.42 for predicting no change", "least_change_taken_as_resolved": "0.95 eV"}}}, "known_limit": "Our DFT code often warns that a k-mesh, which is shifted off Γ, lacks the crystal's symmetry. For 107 bulk crystals with that warning, the HSE06 gaps were within 0.1 eV of VASP's. Its effect on the slabs is untested.", "warnings": ["Nothing tests how far the two crystals would react in time, or whether this interface could be grown. Other faces, endings or oxygen contents can give very different values."], "caution": "Some of these results are doubtful; see the notes after them.", "substrate": {"formula": "MgS", "space_group": "Fm-3m", "lattice_lengths_A": [5.18, 5.18, 5.18], "face": "(100)", "cells_in_the_ending": 1, "outer_planes_before_relaxing": "MgS, MgS at 2.6 Å", "on_the_relaxed_bare_face": "each element's outermost atom lies at a depth of 0.0 Å for S and 0.2 Å for Mg", "hse06_gap_eV": 3.83, "r2scan_rvv10_gap_without_spin_orbit_coupling_eV": 3.46, "spin_orbit_coupling_included": false, "bare_ionisation_energy_eV": 6.0, "bare_electron_affinity_eV": 2.16}, "film": {"formula": "GeTe", "space_group": "R3m", "lattice_lengths_A": [4.177, 4.177, 10.751], "face": "(11-20)", "cells_in_the_ending": 1, "outer_planes_before_relaxing": "GeTe, GeTe at 2.1 Å", "on_the_relaxed_bare_face": "each element's outermost atom lies at a depth of 0.0 Å for Te and 0.2 Å for Ge", "note": "The lattice lengths are the unstrained crystal's, and the bare levels the strained film's.", "hse06_gap_eV": 0.6, "r2scan_rvv10_gap_without_spin_orbit_coupling_eV": 0.55, "spin_orbit_coupling_included": true, "bare_ionisation_energy_eV": 4.68, "bare_electron_affinity_eV": 4.08}, "fit": "3 cells of GeTe(11-20) on 6 of MgS(100), with [1-100] along [011], in 80.5 Å² and 150 atoms; the film is strained by +2.2% and +1.3% in the plane and −0.9% along its normal", "values": {"valence_offset_eV": 1.45, "conduction_offset_eV": -1.79, "work_of_separation_J_per_m2": 0.34, "shortest_distance_across_A": 3.11, "interface_dipole_eV": 0.13, "alignment": "straddling (type I), with the lower conduction edge in GeTe and the higher valence edge in GeTe"}, "standard_errors": {}, "definitions": {"valence_offset_eV": "The film's valence edge less the substrate's.", "conduction_offset_eV": "The film's conduction edge less the substrate's.", "work_of_separation_J_per_m2": "The energy to part the interface into two relaxed slabs, with the film still strained.", "shortest_distance_across_A": "The shortest distance between an atom of the substrate and one of the film.", "interface_dipole_eV": "How far joining raises the film's levels against the substrate's, from where a common vacuum level puts them."}, "search": ["the learned potential PET-MAD, with D3's dispersion, relaxed 32 placings, and has a work of separation of 0.37 J/m² for this one", "MgS ends, before relaxing and in one cell of its face, in MgS, MgS at 2.6 Å", "GeTe ends, before relaxing and in one cell of its face, in GeTe, GeTe at 2.1 Å"], "other_endings": [], "bonding": "shortest distance across 3.11 Å (Te–Mg, the film's atom first); contacts within 1.17 times their covalent radii and 0.7 Å of both atoms' shortest: Te–Mg 1.2 per nm² at 3.11 Å", "structure": {"cell_A": [[7.326, 0.0, 0.0], [0.0, 10.989, 0.0], [0.0, 0.0, 53.76]], "symbols": "Mg S Mg S Mg S Mg S Mg S Mg S Mg S Mg S Mg S Mg S Mg S Mg S Mg S Mg S Mg S Mg S Mg S Mg S Mg S Mg S Mg S Mg S Mg S Mg S Mg S Mg S Mg S Mg S Mg S Mg S Mg S Mg S Mg S Mg S Mg S Mg S Mg S Mg S Mg S Mg S Mg S Mg S Ge Te Ge Te Ge Te Ge Te Ge Te Ge Te Ge Te Ge Te Ge Te Ge Te Ge Te Ge Te Ge Te Ge Te Ge Te Ge Te Ge Te Ge Te Ge Te Ge Te Ge Te Ge Te Ge Te Ge Te Ge Te Ge Te Ge Te Ge Te Ge Te Ge Te Ge Te Ge Te Ge Te", "substrate_atoms": 84, "positions_from_the_learned_potential_A": [[3.66, 3.66, 7.3], [1.83, 1.83, 7.12], [1.83, 1.83, 9.73], [7.33, 3.66, 9.81], [0.0, 0.0, 12.37], [1.83, 1.83, 12.37], [1.83, 1.83, 14.96], [3.66, 0.0, 14.96], [0.0, 0.0, 17.55], [1.83, 1.83, 17.55], [1.83, 1.83, 20.17], [7.33, 0.01, 20.16], [7.28, 10.98, 22.74], [1.8, 1.82, 22.88], [3.66, 7.32, 7.3], [1.83, 5.49, 7.12], [1.83, 5.49, 9.73], [7.33, 7.32, 9.81], [0.0, 3.66, 12.37], [1.83, 5.49, 12.37], [1.83, 5.49, 14.96], [3.66, 3.66, 14.96], [0.0, 3.66, 17.55], [1.83, 5.49, 17.55], [1.84, 5.49, 20.17], [0.0, 3.66, 20.11], [7.32, 3.67, 22.58], [1.84, 5.47, 22.76], [3.66, 10.99, 7.3], [1.83, 9.15, 7.12], [1.83, 9.16, 9.73], [7.33, 10.99, 9.81], [0.0, 7.33, 12.37], [1.83, 9.16, 12.37], [1.83, 9.16, 14.96], [3.66, 7.33, 14.96], [0.0, 7.33, 17.55], [1.83, 9.16, 17.55], [1.82, 9.17, 20.17], [0.01, 7.32, 20.13], [0.05, 7.34, 22.66], [1.85, 9.19, 22.76], [7.32, 3.66, 7.3], [5.49, 1.83, 7.12], [5.49, 1.83, 9.73], [3.66, 3.66, 9.81], [3.66, 0.0, 12.37], [5.49, 1.83, 12.37], [5.49, 1.83, 14.96], [7.33, 0.0, 14.96], [3.66, 0.0, 17.55], [5.49, 1.83, 17.55], [5.49, 1.84, 20.17], [3.66, 0.01, 20.11], [3.67, 0.0, 22.59], [5.49, 1.84, 22.75], [7.32, 7.32, 7.3], [5.49, 5.49, 7.12], [5.49, 5.49, 9.73], [3.66, 7.32, 9.81], [3.66, 3.66, 12.37], [5.49, 5.49, 12.37], [5.49, 5.49, 14.96], [7.33, 3.66, 14.96], [3.66, 3.66, 17.55], [5.49, 5.49, 17.55], [5.49, 5.5, 20.18], [3.66, 3.66, 20.17], [3.69, 3.67, 22.76], [5.54, 5.53, 22.82], [7.32, 10.99, 7.3], [5.49, 9.15, 7.12], [5.49, 9.16, 9.73], [3.66, 10.99, 9.81], [3.66, 7.33, 12.37], [5.49, 9.16, 12.37], [5.49, 9.16, 14.96], [7.33, 7.33, 14.96], [3.66, 7.33, 17.55], [5.49, 9.16, 17.55], [5.51, 9.15, 20.17], [3.66, 7.32, 20.11], [3.64, 7.32, 22.6], [5.47, 9.12, 22.78], [1.56, 2.09, 46.39], [6.18, 0.01, 46.64], [0.15, 9.43, 44.77], [2.55, 0.02, 44.6], [1.42, 2.3, 42.35], [6.2, 0.06, 42.43], [0.12, 9.63, 40.36], [2.53, 0.09, 40.37], [1.34, 2.31, 38.29], [6.19, 0.09, 38.3], [0.12, 9.63, 36.22], [2.53, 0.09, 36.22], [1.34, 2.31, 34.15], [6.19, 0.09, 34.15], [0.12, 9.63, 32.08], [2.53, 0.09, 32.08], [1.42, 2.31, 30.06], [6.2, 0.1, 30.05], [0.22, 9.44, 27.74], [2.63, 10.99, 27.79], [1.61, 2.09, 25.94], [6.29, 0.03, 25.87], [6.44, 5.76, 46.39], [3.74, 3.67, 46.64], [5.04, 2.1, 44.77], [0.11, 3.69, 44.6], [6.31, 5.96, 42.35], [3.76, 3.72, 42.43], [5.0, 2.31, 40.36], [0.09, 3.75, 40.37], [6.22, 5.97, 38.29], [3.75, 3.75, 38.3], [5.0, 2.31, 36.22], [0.09, 3.75, 36.22], [6.22, 5.97, 34.15], [3.75, 3.75, 34.15], [5.0, 2.31, 32.08], [0.09, 3.75, 32.08], [6.31, 5.96, 30.08], [3.77, 3.73, 30.01], [5.1, 2.12, 27.7], [0.14, 3.7, 27.83], [6.41, 5.75, 26.04], [3.75, 3.72, 25.84], [4.0, 9.42, 46.39], [1.3, 7.34, 46.64], [2.59, 5.76, 44.77], [4.99, 7.35, 44.6], [3.87, 9.63, 42.35], [1.32, 7.38, 42.43], [2.56, 5.97, 40.36], [4.97, 7.42, 40.37], [3.78, 9.63, 38.29], [1.31, 7.42, 38.3], [2.56, 5.97, 36.22], [4.97, 7.42, 36.22], [3.78, 9.63, 34.15], [1.31, 7.42, 34.15], [2.56, 5.97, 32.08], [4.97, 7.42, 32.08], [3.87, 9.65, 30.08], [1.33, 7.39, 30.04], [2.56, 5.8, 27.74], [4.98, 7.38, 27.81], [4.09, 9.44, 25.95], [1.26, 7.41, 25.89]], "relaxed_positions_A": [[3.66, 3.66, 7.3], [1.83, 1.83, 7.12], [1.83, 1.83, 9.73], [7.33, 3.66, 9.81], [0.0, 0.0, 12.37], [1.83, 1.83, 12.37], [1.83, 1.83, 14.96], [3.66, 0.0, 14.96], [0.0, 0.0, 17.55], [1.83, 1.83, 17.55], [1.83, 1.83, 20.18], [7.32, 0.0, 20.16], [7.29, 10.97, 22.75], [1.81, 1.82, 22.87], [3.66, 7.32, 7.3], [1.83, 5.49, 7.12], [1.83, 5.49, 9.73], [7.33, 7.32, 9.81], [0.0, 3.66, 12.37], [1.83, 5.49, 12.37], [1.83, 5.49, 14.96], [3.66, 3.66, 14.96], [0.0, 3.66, 17.55], [1.83, 5.49, 17.55], [1.84, 5.48, 20.18], [0.0, 3.66, 20.12], [7.32, 3.66, 22.6], [1.84, 5.47, 22.76], [3.66, 10.99, 7.3], [1.83, 9.15, 7.12], [1.83, 9.16, 9.73], [7.33, 10.99, 9.81], [0.0, 7.33, 12.37], [1.83, 9.16, 12.37], [1.83, 9.16, 14.96], [3.66, 7.33, 14.96], [0.0, 7.33, 17.55], [1.83, 9.16, 17.55], [1.82, 9.17, 20.18], [0.0, 7.32, 20.13], [0.05, 7.34, 22.67], [1.85, 9.19, 22.77], [7.32, 3.66, 7.3], [5.49, 1.83, 7.12], [5.49, 1.83, 9.73], [3.66, 3.66, 9.81], [3.66, 0.0, 12.37], [5.49, 1.83, 12.37], [5.49, 1.83, 14.96], [7.33, 0.0, 14.96], [3.66, 0.0, 17.55], [5.49, 1.83, 17.55], [5.49, 1.83, 20.18], [3.66, 0.01, 20.12], [3.68, 0.0, 22.6], [5.49, 1.83, 22.76], [7.32, 7.32, 7.3], [5.49, 5.49, 7.12], [5.49, 5.49, 9.73], [3.66, 7.32, 9.81], [3.66, 3.66, 12.37], [5.49, 5.49, 12.37], [5.49, 5.49, 14.96], [7.33, 3.66, 14.96], [3.66, 3.66, 17.55], [5.49, 5.49, 17.55], [5.49, 5.5, 20.19], [3.67, 3.66, 20.17], [3.69, 3.66, 22.77], [5.53, 5.53, 22.83], [7.32, 10.99, 7.3], [5.49, 9.15, 7.12], [5.49, 9.16, 9.73], [3.66, 10.99, 9.81], [3.66, 7.33, 12.37], [5.49, 9.16, 12.37], [5.49, 9.16, 14.96], [7.33, 7.33, 14.96], [3.66, 7.33, 17.55], [5.49, 9.16, 17.55], [5.5, 9.15, 20.18], [3.66, 7.32, 20.12], [3.64, 7.32, 22.62], [5.47, 9.12, 22.78], [1.56, 2.11, 46.35], [6.18, 0.03, 46.6], [0.15, 9.45, 44.73], [2.55, 0.04, 44.56], [1.42, 2.32, 42.31], [6.2, 0.07, 42.39], [0.12, 9.65, 40.32], [2.53, 0.11, 40.33], [1.34, 2.32, 38.25], [6.19, 0.11, 38.26], [0.12, 9.65, 36.18], [2.53, 0.11, 36.19], [1.34, 2.32, 34.11], [6.19, 0.11, 34.11], [0.12, 9.65, 32.04], [2.53, 0.11, 32.04], [1.43, 2.32, 30.07], [6.2, 0.09, 30.01], [0.22, 9.43, 27.78], [2.63, 10.98, 27.79], [1.62, 2.09, 25.98], [6.3, 0.03, 25.92], [6.44, 5.77, 46.35], [3.74, 3.69, 46.6], [5.04, 2.12, 44.73], [0.11, 3.71, 44.56], [6.31, 5.98, 42.31], [3.76, 3.74, 42.39], [5.0, 2.32, 40.32], [0.08, 3.77, 40.33], [6.22, 5.99, 38.25], [3.75, 3.77, 38.26], [5.0, 2.32, 36.18], [0.08, 3.77, 36.19], [6.22, 5.99, 34.11], [3.75, 3.77, 34.11], [5.0, 2.32, 32.04], [0.08, 3.77, 32.04], [6.31, 5.97, 30.08], [3.76, 3.74, 29.98], [5.09, 2.13, 27.74], [0.15, 3.7, 27.84], [6.43, 5.76, 26.06], [3.75, 3.71, 25.88], [4.0, 9.44, 46.35], [1.3, 7.35, 46.6], [2.59, 5.78, 44.73], [4.99, 7.37, 44.56], [3.86, 9.65, 42.31], [1.32, 7.4, 42.39], [2.56, 5.99, 40.32], [4.97, 7.44, 40.33], [3.78, 9.65, 38.25], [1.3, 7.44, 38.26], [2.56, 5.99, 36.18], [4.97, 7.44, 36.19], [3.78, 9.65, 34.11], [1.3, 7.44, 34.11], [2.56, 5.99, 32.04], [4.97, 7.44, 32.04], [3.89, 9.66, 30.07], [1.31, 7.4, 30.0], [2.56, 5.82, 27.78], [4.98, 7.38, 27.82], [4.11, 9.45, 25.96], [1.24, 7.4, 25.93]], "largest_force_eV_per_A": 0.038}, "notes_on_the_results": {"warnings": ["The comparison with measurements had no search of the whole zone, and took every spin–orbit shift from r²SCAN, so it doesn't test how the edges of GeTe are found here."]}, "run_times": ["structure search with the learned potential PET-MAD and D3 (150 atoms): 218 s on 16 vCPUs (AMD EPYC).", "r²SCAN+rVV10 potentials and edges of a bulk crystal in our DFT code, 2 runs (2 atoms): 3 to 11 s each on 16 vCPUs (AMD EPYC).", "HSE06 band edges of a bulk crystal in our DFT code, 2 runs (2 atoms): 4 to 11 s each on 16 vCPUs (AMD EPYC).", "r²SCAN+rVV10 relaxation of a slab in our DFT code, 3 runs (66 to 150 atoms): 41 to 162 s each on 16 vCPUs (AMD EPYC, Intel Xeon).", "r²SCAN+rVV10 single point of a slab in our DFT code, 3 runs (66 to 150 atoms): 31 to 230 s each on 16 vCPUs (AMD EPYC).", "HSE06 band edges of MgS, at listed points and over the zone, in our DFT code (2 atoms): 9 s on 16 vCPUs (AMD EPYC).", "HSE06 band edges of GeTe, at listed points and over the zone, in our DFT code (2 atoms): 11 s on 16 vCPUs (AMD EPYC).", "HSE06 band edges of GeTe over the zone, without and with spin–orbit coupling, each started from r²SCAN, in our DFT code (2 atoms): 110 s on 16 vCPUs (Intel Xeon)."]}